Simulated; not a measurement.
{"series": "Ordered monolayers: R = undecyl; bare Au(111); 3.92 molecules per nm²", "what_changes": "the head", "about": "These values are gathered from the members' own records, and the series may have further members that aren't given here. A pair of members is compared in the methods that have both. The methods disagree on it if two put it in opposite orders, each by more than any stated margin, and it's otherwise too close to tell if one is within that margin. Signs are counted likewise. A percentage is null where the mean size is within the margin. Agreement between methods doesn't show that they're right.", "quantities": [{"quantity": "the energy of the equation, per molecule, in eV", "methods_and_checks": ["Plane-wave PAW DFT in VASP 6.6.1, at 0 K with no vibrations. rev-vdW-DF2 relaxed the structures, and r²SCAN+rVV10, optB88-vdW and BEEF-vdW are single points on those. These calculations missed our marks against measured monolayers, as their changes of work function are off by 69 to 87%, mostly too negative, and their energies are unchecked. A second, harder search of 55 random layers found a packing over 0.1 eV lower for 3 of them, by up to 0.3 eV (16%). It moved their changes of work function, which depend strongly on the packing, by about 0.14 eV (12%) on average, and by up to 1.6 eV."], "members": [{"member": "R–COOH → RCOO* + ½ H₂", "rev-vdW-DF2": -0.55, "r²SCAN+rVV10": -0.67, "optB88-vdW": -0.98, "BEEF-vdW": 0.06}, {"member": "R–PO(OH)₂ → RPO₃H* + ½ H₂", "rev-vdW-DF2": -1.23, "r²SCAN+rVV10": -1.38, "optB88-vdW": -1.69, "BEEF-vdW": -0.67}, {"member": "R–SH → RS* + ½ H₂", "rev-vdW-DF2": -1.42, "r²SCAN+rVV10": -1.52, "optB88-vdW": -1.73, "BEEF-vdW": -0.72}], "agreement": {"margin": 0.1, "all methods": {"on_each_member's_sign": {"agree": 2, "disagree": 0, "too_close_to_tell": 1}, "on_each_pair's_order": {"agree": 2, "disagree": 0, "too_close_to_tell": 1}}, "r²SCAN+rVV10 against rev-vdW-DF2": {"on_each_member's_sign": {"agree": 3, "disagree": 0}, "on_each_pair's_order": {"agree": 3, "disagree": 0}, "mean_difference": -0.123, "mean_absolute_difference_as_percent_of_the_mean_size": 11.6, "mean_absolute_difference_in_changes_between_members_as_percent_of_their_mean_size": 5.7}, "optB88-vdW against rev-vdW-DF2": {"on_each_member's_sign": {"agree": 3, "disagree": 0}, "on_each_pair's_order": {"agree": 2, "disagree": 0, "too_close_to_tell": 1}, "mean_difference": -0.4, "mean_absolute_difference_as_percent_of_the_mean_size": 37.5, "mean_absolute_difference_in_changes_between_members_as_percent_of_their_mean_size": 17.2}, "BEEF-vdW against rev-vdW-DF2": {"on_each_member's_sign": {"agree": 2, "disagree": 0, "too_close_to_tell": 1}, "on_each_pair's_order": {"agree": 2, "disagree": 0, "too_close_to_tell": 1}, "mean_difference": 0.623, "mean_absolute_difference_as_percent_of_the_mean_size": 58.4, "mean_absolute_difference_in_changes_between_members_as_percent_of_their_mean_size": 16.1}}}, {"quantity": "the change of work function, in eV", "methods_and_checks": ["Plane-wave PAW DFT in VASP 6.6.1, at 0 K with no vibrations. rev-vdW-DF2 relaxed the structures, and r²SCAN+rVV10, optB88-vdW and BEEF-vdW are single points on those. These calculations missed our marks against measured monolayers, as their changes of work function are off by 69 to 87%, mostly too negative, and their energies are unchecked. A second, harder search of 55 random layers found a packing over 0.1 eV lower for 3 of them, by up to 0.3 eV (16%). It moved their changes of work function, which depend strongly on the packing, by about 0.14 eV (12%) on average, and by up to 1.6 eV."], "members": [{"member": "R–COOH → RCOO* + ½ H₂", "rev-vdW-DF2": -0.67, "r²SCAN+rVV10": -0.55, "optB88-vdW": -0.6, "BEEF-vdW": -0.44}, {"member": "R–PO(OH)₂ → RPO₃H* + ½ H₂", "rev-vdW-DF2": -0.61, "r²SCAN+rVV10": -0.46, "optB88-vdW": -0.58, "BEEF-vdW": -0.38}, {"member": "R–SH → RS* + ½ H₂", "rev-vdW-DF2": -1.42, "r²SCAN+rVV10": -1.34, "optB88-vdW": -1.4, "BEEF-vdW": -1.21}], "agreement": {"margin": 0.3, "all methods": {"on_each_member's_sign": {"agree": 3, "disagree": 0}, "on_each_pair's_order": {"agree": 2, "disagree": 0, "too_close_to_tell": 1}}, "r²SCAN+rVV10 against rev-vdW-DF2": {"on_each_member's_sign": {"agree": 3, "disagree": 0}, "on_each_pair's_order": {"agree": 2, "disagree": 0, "too_close_to_tell": 1}, "mean_difference": 0.117, "mean_absolute_difference_as_percent_of_the_mean_size": 13.0, "mean_absolute_difference_in_changes_between_members_as_percent_of_their_mean_size": 8.6}, "optB88-vdW against rev-vdW-DF2": {"on_each_member's_sign": {"agree": 3, "disagree": 0}, "on_each_pair's_order": {"agree": 2, "disagree": 0, "too_close_to_tell": 1}, "mean_difference": 0.04, "mean_absolute_difference_as_percent_of_the_mean_size": 4.4, "mean_absolute_difference_in_changes_between_members_as_percent_of_their_mean_size": 6.2}, "BEEF-vdW against rev-vdW-DF2": {"on_each_member's_sign": {"agree": 3, "disagree": 0}, "on_each_pair's_order": {"agree": 2, "disagree": 0, "too_close_to_tell": 1}, "mean_difference": 0.223, "mean_absolute_difference_as_percent_of_the_mean_size": 24.8, "mean_absolute_difference_in_changes_between_members_as_percent_of_their_mean_size": 2.5}}}]}